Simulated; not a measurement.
{"material": "P6₃/mmc MoSe₂(0001) on P-3m1 MgAl₂C₂(0001)", "family": "junctions of semiconductors and insulators", "design": {"substrate": "MgAl2C2", "film": "MoSe2", "fit": 1}, "method": "One abrupt interface between two stoichiometric slabs in vacuum, at 0 K, with the film strained to the substrate. Indices are on the axes of each space group's standard setting. Each crystal was relaxed beforehand in r²SCAN+rVV10 in VASP. The learned potential PET-MAD ranked its faces and endings, and with D3 chose the arrangement, and but for magnetic metals and some other magnets set the film's thinning and inner displacements and each slab's far face, which DFT holds as they are. r²SCAN+rVV10 in our DFT code (PAW, 480 eV, dipole correction) relaxed up to 6 Å on each side of the interface, and the same atoms of each slab alone, for up to three pairs of endings. The values are those of the pair with the highest work of separation less the cost of its two cuts, which is the potential's less what the bare slabs gain in DFT. Band edges are those of the unstrained bulk crystals in HSE06, plus any spin–orbit shift from r²SCAN in VASP, lined up by the atoms' potentials in each slab's middle, and followed to the interface along any field there.", "check_against_measurements": {"summary": "The valence offsets were compared with published measurements on 103 pairs, whatever face was measured, and the conduction offsets on 40, many of them derived from measured gaps. They were 0.91 and 0.93 eV off (root mean square). Half of the valence offsets were within 0.38 eV, but 19 missed by over 1 eV, and the worst by 3.9 eV. Sorted afterwards, those with a face that is said to be made neutral by a partly filled plane, or with a warning of a field, did no better than predicting no change, and those with a gap of over 6 eV were about 1.2 eV off. The work and the dipole are unchecked. About a fifth of the library was added after this comparison: most of its magnets, ordered alloys and semimetals, every crystal of over 24 atoms, and those with Pr, Nd or a noble gas.", "properties": {"valence offset": {"bar": "missed, with a mean error in a change of 0.92 eV, against a bar of 0.35 and 1.76 for predicting no change", "least_change_taken_as_resolved": "0.95 eV"}, "conduction offset": {"bar": "missed, with a mean error in a change of 0.70 eV, against a bar of 0.35 and 1.42 for predicting no change", "least_change_taken_as_resolved": "0.95 eV"}}}, "warnings": ["Nothing tests how far the two crystals would react in time, or whether this interface could be grown. Other faces, endings or oxygen contents can give very different values."], "caution": "Some of these results are doubtful; see the notes after them.", "substrate": {"formula": "MgAl2C2", "space_group": "P-3m1", "lattice_lengths_A": [3.366, 3.366, 5.76], "face": "(0001)", "cells_in_the_ending": 1, "outer_planes_before_relaxing": "Al, C at 0.5 Å, Mg at 2.0 Å", "on_the_relaxed_bare_face": "each element's outermost atom lies at a depth of 0.0 Å for Al, 0.4 Å for C and 2.0 Å for Mg", "hse06_gap_eV": 2.53, "r2scan_rvv10_gap_without_spin_orbit_coupling_eV": 2.13, "spin_orbit_coupling_included": false, "bare_ionisation_energy_eV": 4.27, "bare_electron_affinity_eV": 1.75}, "film": {"formula": "MoSe2", "space_group": "P6_3/mmc", "lattice_lengths_A": [3.31, 3.31, 13.126], "face": "(0001)", "cells_in_the_ending": 1, "outer_planes_before_relaxing": "Se, Mo at 1.7 Å", "on_the_relaxed_bare_face": "each element's outermost atom lies at a depth of 0.0 Å for Se and 1.6 Å for Mo", "note": "The lattice lengths are the unstrained crystal's, and the bare levels the strained film's.", "hse06_gap_eV": 1.4, "r2scan_rvv10_gap_without_spin_orbit_coupling_eV": 1.0, "spin_orbit_coupling_included": true, "bare_ionisation_energy_eV": 5.47, "bare_electron_affinity_eV": 4.07}, "fit": "1 cell of MoSe₂(0001) on 1 of MgAl₂C₂(0001), with [1-210] along [11-20], in 9.8 Å² and 32 atoms; the film is strained by +1.7% and +1.7% in the plane and −0.6% along its normal", "values": {"valence_offset_eV": -0.75, "conduction_offset_eV": -1.88, "work_of_separation_J_per_m2": 0.73, "shortest_distance_across_A": 2.68, "interface_dipole_eV": 0.45, "alignment": "staggered (type II), with the lower conduction edge in MoSe₂ and the higher valence edge in MgAl₂C₂"}, "standard_errors": {"valence_offset_eV": 0.2, "conduction_offset_eV": 0.2, "interface_dipole_eV": 0.2}, "definitions": {"valence_offset_eV": "The film's valence edge less the substrate's.", "conduction_offset_eV": "The film's conduction edge less the substrate's.", "work_of_separation_J_per_m2": "The energy to part the interface into two relaxed slabs, with the film still strained.", "shortest_distance_across_A": "The shortest distance between an atom of the substrate and one of the film.", "interface_dipole_eV": "How far joining raises the film's levels against the substrate's, from where a common vacuum level puts them.", "standard_errors": "Rough allowances for tied endings, a field in a slab, charge in r²SCAN's bands or a semimetal's gap on the k-mesh. They aren't statistical, and leave out the method's own error."}, "search": ["the learned potential PET-MAD, with D3's dispersion, relaxed 32 placings, and has a work of separation of 1.00 J/m² for this one", "MgAl₂C₂ ends, before relaxing and in one cell of its face, in Al, C at 0.5 Å, Mg at 2.0 Å", "MoSe₂ ends, before relaxing and in one cell of its face, in Se, Mo at 1.7 Å"], "other_endings": [], "bonding": "shortest distance across 2.68 Å (Se–Al, the film's atom first); contacts within 1.17 times their covalent radii and 0.7 Å of both atoms' shortest: Se–Al 10.2 per nm² at 2.68 Å", "structure": {"cell_A": [[3.366, 0.0, 0.0], [-1.683, 2.915, 0.0], [0.0, 0.0, 60.48]], "symbols": "Al C Mg C Al Al C Mg C Al Al C Mg C Al Al C Mg C Al Se Mo Se Se Mo Se Se Mo Se Se Mo Se", "substrate_atoms": 20, "positions_from_the_learned_potential_A": [[1.68, 0.98, 6.88], [-0.0, 1.95, 7.31], [0.0, 0.0, 8.9], [1.68, 0.97, 10.45], [-0.0, 1.94, 10.92], [1.68, 0.97, 12.65], [0.0, 1.94, 13.11], [0.0, 0.0, 14.66], [1.68, 0.97, 16.22], [0.0, 1.94, 16.68], [1.68, 0.97, 18.41], [0.0, 1.94, 18.87], [0.0, 0.0, 20.43], [1.68, 0.97, 21.98], [0.0, 1.94, 22.44], [1.68, 0.97, 24.2], [0.0, 1.94, 24.61], [-1.68, 2.91, 26.24], [1.69, 0.97, 27.72], [0.0, 1.94, 28.24], [0.0, 0.02, 53.6], [0.0, 1.96, 51.96], [0.0, 0.01, 50.33], [0.0, 1.96, 47.08], [0.0, 0.01, 45.44], [0.0, 1.96, 43.79], [0.0, 0.01, 40.56], [0.0, 1.96, 38.91], [0.0, 0.01, 37.27], [0.0, 1.95, 34.12], [0.0, 0.01, 32.48], [0.0, 1.95, 30.88]], "relaxed_positions_A": [[1.68, 0.98, 6.88], [-0.0, 1.95, 7.31], [0.0, 0.0, 8.9], [1.68, 0.97, 10.45], [-0.0, 1.94, 10.92], [1.68, 0.97, 12.65], [0.0, 1.94, 13.11], [0.0, 0.0, 14.66], [1.68, 0.97, 16.22], [0.0, 1.94, 16.68], [1.68, 0.97, 18.41], [0.0, 1.94, 18.87], [0.0, 0.0, 20.43], [1.68, 0.97, 21.98], [0.0, 1.94, 22.44], [1.68, 0.97, 24.18], [-0.0, 1.94, 24.63], [-1.68, 2.92, 26.21], [1.69, 0.97, 27.73], [0.0, 1.94, 28.21], [0.0, 0.01, 53.68], [0.0, 1.96, 52.05], [0.0, 0.01, 50.42], [0.0, 1.95, 47.16], [0.0, 0.01, 45.52], [0.0, 1.95, 43.88], [0.0, 0.01, 40.64], [0.0, 1.95, 39.0], [0.0, 0.01, 37.36], [0.0, 1.95, 34.16], [0.0, 0.0, 32.52], [0.0, 1.95, 30.89]], "largest_force_eV_per_A": 0.017}, "notes_on_the_results": {"warnings": ["In r²SCAN's narrower gaps the two crystals' bands overlap, so charge that passes between them may make the offsets too small."]}, "run_times": ["structure search with the learned potential PET-MAD and D3 (32 atoms): 72 s on 16 vCPUs (AMD EPYC).", "r²SCAN+rVV10 potentials and edges of a bulk crystal in our DFT code, 2 runs (5 to 6 atoms): 4 to 5 s each on 16 vCPUs (AMD EPYC).", "HSE06 band edges of a bulk crystal in our DFT code, 2 runs (5 to 6 atoms): 6 to 9 s each on 16 vCPUs (AMD EPYC).", "r²SCAN+rVV10 relaxation of a slab in our DFT code, 3 runs (12 to 32 atoms): 28 to 154 s each on 16 vCPUs (AMD EPYC).", "r²SCAN+rVV10 single point of a slab in our DFT code, 3 runs (12 to 32 atoms): 6 to 53 s each on 16 vCPUs (AMD EPYC)."]}